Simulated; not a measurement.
{"subject": "Diffusion of F along the Σ7 (321)[-111] symmetric tilt boundary of Mo (bcc)", "series": ["Solutes and the host's own atoms diffusing along the Σ7 (321)[-111] symmetric tilt boundary of Mo (bcc), in which the moving element changes", "Diffusion of F along grain boundaries of Mo (bcc), in which the boundary changes", "Diffusion of F along the Σ7 (321)[-111] symmetric tilt boundary of metals, in which the host changes"], "method": "Plane-wave PAW r²SCAN, at a cutoff of 570 eV, with no spin–orbit coupling, zero-point energy, tunnelling or entropy. The periodic cell has 150 sites and one defect, 9.3 Å from its images. Its size is fixed, as are the atoms at its second boundary, 12.9 Å away. The perfect crystal's cell has 128 sites, and meshes that are about as dense. A learned potential proposed the defect's forms and the hops between them, some of several atoms at once, within about 4.5 Å of the boundary. An optimiser of ours then relaxed on r²SCAN's forces the forms that might be lowest, and the forms and saddles of the lowest routes, aiming at 0.03 eV/Å, on 4 k-points and with a Gaussian smearing of 0.25 eV. Those runs had no spin. Hops in which atoms pass from site to site in a ring round the cell were left out. Each relaxed hop was traced from end to end, in steps that move no atom by more than about 1 Å, so a short one may have no points but its ends and its top. No frequencies were calculated. Each energy is a single point on 26 k-points, with a search for lower electronic states, extrapolated from a smearing of 0.15 eV. There the program solves a few k-points and interpolates to the rest, and the search's trials take a coarser mesh. The other methods are such single points on r²SCAN's deciding structures, on 26 k-points, scaled to their own volume of Mo: PBEsol (510 eV, lengths × 0.9932) and RPBE (510 eV, lengths × 1.008). Lengths, charges and moments are r²SCAN's. A route is a chain of hops that carries F on without end, at least partly along the named direction, and its migration barrier is its highest point over that defect's lowest form. A guest and its vacancy or extra atom travel together, within about half the cell's width, so routes on which they part are left out. Each activation energy counts from the lowest state in its own cell, so where the boundary binds the mover it can have a higher one than the crystal and still carry more. An activation energy adds the cost of forming that defect from the lowest state of F in the same cell, with the host's atoms taken from or given to the perfect crystal.", "known_errors": "In random cases without a gap, a second search, twice as hard and on another potential, changed the easiest direction's value by 0.03 eV on average (2% of the mean value), and by over 0.1 eV in 4 of 32, and the other direction's by 0.02 eV on average (1% of the mean value), and by over 0.1 eV in 3 of 32. In tests, mostly of metals' grain boundaries, a new search in a cell of about twice the area changed the easiest direction's value by 0.15 eV on average (8% of the mean value), and by over 0.1 eV in 7 of 12, and the other direction's by 0.13 eV on average (6% of the mean value), and by over 0.1 eV in 3 of 11. One ordered boundary or interface at 0 K isn't a real one, which is more disordered and has many routes.", "lab_check": "This sort missed its lab check, of activation energies in metals. Differences between guests in one metal were off by 0.41 eV, or 148% of their measured size. Differences between metals' self-diffusion were off by 0.50 eV, or 54% of their measured size. Most guests' measurements are of the triple product, which includes segregation, and were compared with the route's top over the guest in the perfect crystal. The median of three of our higher-energy boundaries stood for a polycrystal. Each was taken in its easiest direction, though a real polycrystal needs the harder ones too.", "clean_boundary": {"method": "r²SCAN", "crystal": "bcc", "sigma": 7, "disorientation_deg": 38.21, "energy_J_m2": 1.988, "excess_volume_A": 0.24, "work_of_separation_J_m2": 4.53, "roomiest_hole_radius_A": 2.08, "roomiest_hole_radius_in_the_bulk_A": 1.76, "repeat_in_coincidence_cells": 1, "found_by": "A search of 2,444 trials on interatomic potentials, ranked by the learned PET-MAD, varied the grains' slide, the boundary's number of atoms and its repeat, at the crystal's composition. r²SCAN relaxed the lowest candidates, and this is the lowest of those that ended soundly, or the simplest that ties with it."}, "in_the_perfect_crystal": [{"defect": "F on a site", "searched": {"PET-MAD": {"starts": 5, "forms": 1}, "r²SCAN": {"forms": 1}}, "forms": [{"form": "A", "F": {"neighbours_A": {"Mo": [2.16, 2.32, 2.32, 2.33, 2.33]}, "next_atom_beyond_those_A": 3.35, "Voronoi_volume_A3": 14.7, "from_the_nearest_Mo_site_A": 1.08, "Bader_charge_e": -0.79}, "over_the_lowest_form_eV": {"r²SCAN": 0.0}}], "lowest_form_over_the_lowest_state_of_F_here_eV": {"r²SCAN": 0.0, "PBEsol": 0.0, "RPBE": 0.0}}, {"defect": "F in place of Mo, with one Mo vacancy", "not_calculated": "The learned potential put this defect's forms, and any routes that it found, over 1 eV above another's."}, {"defect": "F as an interstitial", "searched": {"PET-MAD": {"starts": 18, "forms": 1, "paths": 12}, "r²SCAN": {"forms": 1, "paths": 4}}, "forms": [{"form": "A", "F": {"neighbours_A": {"Mo": [2.03, 2.03, 2.03, 2.04]}, "next_atom_beyond_those_A": 2.9, "Voronoi_volume_A3": 11.0, "Bader_charge_e": -0.82}, "over_the_lowest_form_eV": {"r²SCAN": 0.0}}], "lowest_form_over_the_lowest_state_of_F_here_eV": {"r²SCAN": 0.35, "PBEsol": 0.41, "RPBE": 0.51}, "main_hops": [{"hop": 1, "between_forms": ["A", "A"], "atoms_that_move_A": [["F", 1.58]], "F_at_the_top": {"neighbours_A": {"Mo": [1.99, 1.99, 2.07, 2.35, 2.36]}, "next_atom_beyond_those_A": 2.78, "Voronoi_volume_A3": 11.0, "Bader_charge_e": -0.83}, "top_over_its_two_ends_eV": {"r²SCAN": [0.22, 0.22]}, "top_over_the_lowest_form_eV": {"r²SCAN": 0.22}}], "lowest_route_in_any_direction": {"hops_in_a_repeat": 2, "repeat_A": 3.15, "highest_hop": 1, "migration_barrier_eV": {"r²SCAN": 0.22, "PBEsol": 0.24, "RPBE": 0.21}}}], "at_the_boundary": [{"defect": "F on a site", "searched": {"PET-MAD": {"starts": 26, "forms": 12}, "r²SCAN": {"forms": 3}}, "forms": [{"form": "A", "F": {"height_A": 0.37, "neighbours_A": {"Mo": [2.18, 2.24, 2.24, 2.39, 2.56]}, "next_atom_beyond_those_A": 3.29, "Voronoi_volume_A3": 15.2, "from_the_nearest_Mo_site_A": 1.17, "Bader_charge_e": -0.81}, "over_the_lowest_form_eV": {"r²SCAN": 0.0}}], "lowest_form_over_the_lowest_state_of_F_here_eV": {"r²SCAN": 0.6, "PBEsol": 0.62, "RPBE": 0.52}}, {"defect": "F in place of Mo, with one Mo vacancy", "not_calculated": "The learned potential put this defect's forms, and any routes that it found, over 1 eV above another's."}, {"defect": "F as an interstitial", "searched": {"PET-MAD": {"starts": 131, "forms": 44, "paths": 439}, "r²SCAN": {"forms": 11, "paths": 10, "further_tops_looked_at": 37}}, "forms": [{"form": "A", "F": {"height_A": 0.42, "neighbours_A": {"Mo": [2.15, 2.18, 2.19, 2.21]}, "next_atom_beyond_those_A": 2.81, "Voronoi_volume_A3": 13.3, "Bader_charge_e": -0.82}, "over_the_lowest_form_eV": {"r²SCAN": 0.0}}, {"form": "B", "F": {"height_A": 0.42, "neighbours_A": {"Mo": [2.18, 2.22, 2.25, 2.35, 2.41, 2.72]}, "next_atom_beyond_those_A": 3.16, "Voronoi_volume_A3": 13.2, "Bader_charge_e": -0.82}, "over_the_lowest_form_eV": {"r²SCAN": 0.04}}, {"form": "C", "F": {"height_A": 1.99, "neighbours_A": {"Mo": [2.13, 2.18, 2.24, 2.25]}, "next_atom_beyond_those_A": 2.67, "Voronoi_volume_A3": 12.8, "Bader_charge_e": -0.81}, "host_atoms_well_off_their_sites": 1, "over_the_lowest_form_eV": {"r²SCAN": 1.84}}, {"form": "D", "F": {"height_A": 1.0, "neighbours_A": {"Mo": [2.11, 2.11, 2.15, 2.2, 2.37]}, "next_atom_beyond_those_A": 2.78, "Voronoi_volume_A3": 11.9, "Bader_charge_e": -0.82}, "over_the_lowest_form_eV": {"r²SCAN": 1.86}}], "lowest_form_over_the_lowest_state_of_F_here_eV": {"r²SCAN": 0.0, "PBEsol": 0.0, "RPBE": 0.0}, "main_hops": [{"hop": 1, "between_forms": ["A", "B"], "atoms_that_move_A": [["F", 0.52]], "F_at_the_top": {"height_A": 0.42, "neighbours_A": {"Mo": [2.18, 2.22, 2.25, 2.35, 2.41, 2.72]}, "next_atom_beyond_those_A": 3.16, "Voronoi_volume_A3": 13.2, "Bader_charge_e": -0.82}, "top": "Its higher end, as no barrier was found between the two.", "top_over_its_two_ends_eV": {"r²SCAN": [0.04, 0.0]}, "top_over_the_lowest_form_eV": {"r²SCAN": 0.04}}, {"hop": 2, "between_forms": ["A", "B"], "atoms_that_move_A": [["F", 2.8]], "F_at_the_top": {"height_A": 0.77, "neighbours_A": {"Mo": [2.11, 2.13, 2.13]}, "next_atom_beyond_those_A": 2.5, "Voronoi_volume_A3": 13.8, "Bader_charge_e": -0.82}, "top_over_its_two_ends_eV": {"r²SCAN": [0.46, 0.42]}, "top_over_the_lowest_form_eV": {"r²SCAN": 0.46}}, {"hop": 3, "between_forms": ["A", "D"], "atoms_that_move_A": [["F", 3.09]], "F_at_the_top": {"height_A": 1.36, "neighbours_A": {"Mo": [2.05, 2.1, 2.13, 2.32]}, "next_atom_beyond_those_A": 2.62, "Voronoi_volume_A3": 12.3, "Bader_charge_e": -0.82}, "top_over_its_two_ends_eV": {"r²SCAN": [2.06, 0.2]}, "top_over_the_lowest_form_eV": {"r²SCAN": 2.06}}, {"hop": 4, "between_forms": ["C", "D"], "atoms_that_move_A": [["F", 1.61], ["Mo", 1.1]], "F_at_the_top": {"height_A": 1.51, "neighbours_A": {"Mo": [2.12, 2.2, 2.25, 2.27]}, "next_atom_beyond_those_A": 2.75, "Voronoi_volume_A3": 12.8, "Bader_charge_e": -0.81}, "top_over_its_two_ends_eV": {"r²SCAN": [0.49, 0.47]}, "top_over_the_lowest_form_eV": {"r²SCAN": 2.33}}, {"hop": 5, "between_forms": ["B", "C"], "atoms_that_move_A": [["F", 3.39], ["Mo", 1.29]], "F_at_the_top": {"height_A": 1.16, "neighbours_A": {"Mo": [2.02, 2.1, 2.19, 2.2]}, "next_atom_beyond_those_A": 2.77, "Voronoi_volume_A3": 14.0, "Bader_charge_e": -0.81}, "top_over_its_two_ends_eV": {"r²SCAN": [2.53, 0.72]}, "top_over_the_lowest_form_eV": {"r²SCAN": 2.57}}], "lowest_route_along_[-111]": {"hops_in_a_repeat": 2, "repeat_A": {"[-111]": 2.73, "[1-45]": 0.0}, "highest_hop": 2, "migration_barrier_eV": {"r²SCAN": 0.46, "PBEsol": 0.46, "RPBE": 0.41}}, "lowest_route_along_[1-45]": {"hops_in_a_repeat": 4, "repeat_A": {"[-111]": 1.82, "[1-45]": 6.81}, "highest_hop": 5, "migration_barrier_eV": {"r²SCAN": 2.57, "PBEsol": 2.61, "RPBE": 2.39}}}], "result": {"in the perfect crystal": {"carried_in_r²SCAN_by": "F as an interstitial", "activation_energy_eV": {"r²SCAN": 0.57, "PBEsol": 0.65, "RPBE": 0.71}}, "along [-111]": {"carried_in_r²SCAN_by": "F as an interstitial", "activation_energy_eV": {"r²SCAN": 0.46, "PBEsol": 0.46, "RPBE": 0.41}}, "along [1-45]": {"carried_in_r²SCAN_by": "F as an interstitial", "activation_energy_eV": {"r²SCAN": 2.57, "PBEsol": 2.61, "RPBE": 2.39}}, "segregation_energy_eV_negative_if_bound": {"r²SCAN": -2.69, "PBEsol": -2.57, "RPBE": -2.4}, "easiest_top_over_the_lowest_state_in_the_perfect_crystal_eV": {"r²SCAN": -2.23, "PBEsol": -2.11, "RPBE": -1.99}, "easiest_direction_less_the_perfect_crystal_eV": {"r²SCAN": -0.11, "PBEsol": -0.19, "RPBE": -0.3}, "agreement": "The methods agree on the sign. In r²SCAN, PBEsol and RPBE the activation energy is lower along the boundary. They span 0.19 eV, or 63% of the largest.", "with_the_segregation_energy_counted": {"about": "That difference plus the segregation energy is the change in the activation energy of the flux of F, while it's dilute and in equilibrium with the perfect crystal. A strongly bound one soon fills its sites, and then gains less.", "easiest_direction_less_the_perfect_crystal_eV": {"r²SCAN": -2.8, "PBEsol": -2.76, "RPBE": -2.7}, "agreement": "The methods agree on the sign. In r²SCAN, PBEsol and RPBE that flux has a lower activation energy along the boundary. They span 0.10 eV, or 4% of the largest."}, "log10_rates": {"about": "The common logarithm of (kT/h) exp(−E/kT), per second, with that activation energy as E. The prefactor is assumed, and entropies and correlation are left out, so it may be off by a few powers of ten.", "at_100_C": {"easiest direction": {"r²SCAN": 6.7, "PBEsol": 6.7, "RPBE": 7.4, "spread": 0.7}, "perfect crystal": {"r²SCAN": 5.2, "PBEsol": 4.1, "RPBE": 3.3, "spread": 1.9}}, "at_400_C": {"easiest direction": {"r²SCAN": 9.7, "PBEsol": 9.7, "RPBE": 10.1, "spread": 0.4}, "perfect crystal": {"r²SCAN": 8.9, "PBEsol": 8.3, "RPBE": 7.8, "spread": 1.1}}}}, "structures": {"of": "F as an interstitial, at the boundary, relaxed in r²SCAN", "cell_A": [[7.2764, 6.8065, 0.0], [-6.3669, 6.8065, 0.0], [0.0, 0.0, 25.7458]], "boundary_at_z_A": 12.87, "symbols": "Mo Mo Mo Mo Mo Mo Mo Mo Mo Mo Mo Mo Mo Mo Mo Mo Mo Mo Mo Mo Mo Mo Mo Mo Mo Mo Mo Mo Mo Mo Mo Mo Mo Mo Mo Mo Mo Mo Mo Mo Mo Mo Mo Mo Mo Mo Mo Mo Mo Mo Mo Mo Mo Mo Mo Mo Mo Mo Mo Mo Mo Mo Mo Mo Mo Mo Mo Mo Mo Mo Mo Mo Mo Mo Mo Mo Mo Mo Mo Mo Mo Mo Mo Mo Mo Mo Mo Mo Mo Mo Mo Mo Mo Mo Mo Mo Mo Mo Mo Mo Mo Mo Mo Mo Mo Mo Mo Mo Mo Mo Mo Mo Mo Mo Mo Mo Mo Mo Mo Mo Mo Mo Mo Mo Mo Mo Mo Mo Mo Mo Mo Mo Mo Mo Mo Mo Mo Mo Mo Mo Mo Mo Mo Mo Mo Mo Mo Mo Mo Mo F", "lowest_form_A": [[-1.8, 7.96, 0.54], [-2.78, 10.48, 0.94], [-3.6, 8.12, 23.96], [-3.68, 12.5, 25.0], [1.83, 1.16, 0.54], [0.86, 3.67, 0.94], [0.04, 1.31, 23.96], [-0.04, 5.7, 25.0], [0.92, 7.96, 0.54], [-0.05, 10.48, 0.94], [-0.87, 8.12, 23.96], [-0.95, 12.5, 25.0], [3.65, 7.96, 0.54], [2.68, 10.48, 0.94], [1.86, 8.12, 23.96], [1.78, 12.5, 25.0], [6.38, 7.96, 0.54], [5.41, 10.48, 0.94], [4.58, 8.12, 23.96], [4.51, 12.5, 25.0], [-3.65, 12.81, 2.04], [-3.66, 8.5, 2.89], [-1.82, 10.88, 3.62], [-2.75, 13.32, 4.52], [-2.75, 8.96, 5.35], [-3.65, 11.38, 6.16], [-3.65, 7.01, 7.03], [-1.82, 9.43, 7.86], [-2.73, 11.85, 8.66], [-2.72, 7.5, 9.54], [-3.59, 9.9, 10.32], [-1.86, 12.32, 11.07], [-1.75, 7.9, 12.1], [-3.64, 12.57, 13.44], [-2.61, 9.97, 14.06], [-1.82, 7.63, 14.94], [-1.81, 11.92, 15.79], [-3.64, 9.54, 16.55], [-2.72, 7.11, 17.43], [-2.72, 11.47, 18.27], [-1.82, 9.05, 19.09], [-1.82, 13.41, 19.94], [-3.63, 10.98, 20.81], [-2.73, 8.57, 21.58], [-2.73, 12.91, 22.44], [-1.83, 10.53, 23.42], [-0.01, 6.0, 2.04], [-0.02, 1.69, 2.89], [1.81, 4.08, 3.62], [0.89, 6.51, 4.52], [0.88, 2.15, 5.35], [-0.01, 4.57, 6.17], [-0.02, 0.2, 7.03], [1.81, 2.63, 7.87], [0.9, 5.06, 8.66], [0.9, 0.7, 9.55], [-0.03, 3.1, 10.43], [1.8, 5.55, 11.05], [1.79, 1.05, 12.07], [-0.02, 5.66, 13.42], [0.79, 3.16, 14.0], [1.8, 0.8, 14.94], [1.81, 5.13, 15.8], [-0.03, 2.74, 16.53], [0.92, 0.3, 17.43], [0.92, 4.66, 18.27], [1.82, 2.24, 19.08], [1.82, 6.6, 19.94], [0.01, 4.18, 20.81], [0.91, 1.76, 21.58], [0.91, 6.1, 22.45], [1.81, 3.73, 23.42], [-0.92, 12.81, 2.03], [-0.92, 8.5, 2.89], [0.9, 10.88, 3.62], [-0.02, 13.32, 4.52], [-0.02, 8.96, 5.35], [-0.92, 11.38, 6.17], [-0.92, 7.01, 7.03], [0.9, 9.44, 7.9], [-0.0, 11.85, 8.68], [0.0, 7.52, 9.54], [-0.89, 9.89, 10.49], [0.86, 12.3, 11.08], [0.94, 7.94, 12.13], [-0.93, 12.49, 13.4], [0.01, 9.96, 13.84], [0.9, 7.62, 14.94], [0.91, 11.93, 15.79], [-0.89, 9.53, 16.58], [0.01, 7.1, 17.44], [0.01, 11.47, 18.27], [0.92, 9.05, 19.09], [0.92, 13.41, 19.94], [-0.9, 10.98, 20.81], [0.0, 8.57, 21.58], [-0.0, 12.91, 22.44], [0.9, 10.53, 23.42], [1.81, 12.81, 2.03], [1.8, 8.5, 2.89], [3.63, 10.88, 3.63], [2.7, 13.32, 4.52], [2.71, 8.96, 5.36], [1.81, 11.38, 6.18], [1.81, 7.01, 7.03], [3.62, 9.44, 7.9], [2.72, 11.85, 8.68], [2.72, 7.51, 9.55], [1.82, 9.89, 10.52], [3.6, 12.3, 11.08], [3.68, 7.94, 12.11], [1.79, 12.48, 13.4], [2.74, 9.96, 13.84], [3.62, 7.62, 14.93], [3.64, 11.94, 15.78], [1.81, 9.55, 16.53], [2.74, 7.1, 17.43], [2.74, 11.47, 18.26], [3.64, 9.05, 19.08], [3.64, 13.41, 19.94], [1.83, 10.98, 20.81], [2.73, 8.57, 21.58], [2.73, 12.91, 22.44], [3.63, 10.53, 23.42], [4.54, 12.81, 2.04], [4.53, 8.5, 2.89], [6.36, 10.88, 3.62], [5.43, 13.32, 4.52], [5.43, 8.96, 5.36], [4.54, 11.37, 6.18], [4.53, 7.02, 7.03], [6.35, 9.44, 7.9], [5.45, 11.86, 8.68], [5.45, 7.5, 9.55], [4.56, 9.89, 10.51], [6.34, 12.31, 11.08], [6.41, 7.95, 12.12], [4.53, 12.48, 13.41], [5.46, 9.95, 13.85], [6.34, 7.59, 14.94], [6.35, 11.94, 15.8], [4.53, 9.55, 16.54], [5.46, 7.11, 17.43], [5.46, 11.47, 18.27], [6.36, 9.04, 19.08], [6.37, 13.41, 19.94], [4.55, 10.98, 20.8], [5.46, 8.57, 21.58], [5.45, 12.91, 22.45], [6.36, 10.53, 23.42], [2.33, 3.16, 12.45]], "top_of_the_easiest_route_A": [[-1.8, 7.96, 0.54], [-2.78, 10.48, 0.94], [-3.6, 8.12, 23.96], [-3.68, 12.5, 25.0], [1.83, 1.16, 0.54], [0.86, 3.67, 0.94], [0.04, 1.31, 23.96], [-0.04, 5.7, 25.0], [0.92, 7.96, 0.54], [-0.05, 10.48, 0.94], [-0.87, 8.12, 23.96], [-0.95, 12.5, 25.0], [3.65, 7.96, 0.54], [2.68, 10.48, 0.94], [1.86, 8.12, 23.96], [1.78, 12.5, 25.0], [6.38, 7.96, 0.54], [5.41, 10.48, 0.94], [4.58, 8.12, 23.96], [4.51, 12.5, 25.0], [-3.65, 12.81, 2.04], [-3.66, 8.5, 2.88], [-1.83, 10.89, 3.62], [-2.76, 13.33, 4.52], [-2.76, 8.96, 5.35], [-3.66, 11.38, 6.16], [-3.66, 7.01, 7.02], [-1.83, 9.44, 7.88], [-2.75, 11.87, 8.65], [-2.73, 7.5, 9.53], [-3.73, 9.97, 10.29], [-1.85, 12.37, 11.04], [-1.66, 7.8, 12.18], [-3.64, 12.49, 13.43], [-2.68, 10.03, 14.2], [-1.81, 7.6, 14.97], [-1.8, 11.92, 15.81], [-3.64, 9.53, 16.58], [-2.71, 7.1, 17.44], [-2.71, 11.46, 18.28], [-1.81, 9.04, 19.1], [-1.81, 13.41, 19.94], [-3.63, 10.98, 20.82], [-2.72, 8.57, 21.59], [-2.73, 12.91, 22.45], [-1.82, 10.53, 23.42], [-0.02, 6.0, 2.03], [-0.02, 1.69, 2.89], [1.8, 4.08, 3.62], [0.88, 6.52, 4.52], [0.88, 2.15, 5.35], [-0.02, 4.57, 6.17], [-0.03, 0.21, 7.03], [1.78, 2.64, 7.86], [0.88, 5.07, 8.65], [0.89, 0.71, 9.55], [-0.0, 3.09, 10.49], [1.78, 5.52, 11.08], [1.79, 1.07, 12.08], [0.0, 5.62, 13.42], [0.89, 3.14, 13.93], [1.83, 0.8, 14.92], [1.82, 5.14, 15.82], [-0.01, 2.72, 16.52], [0.93, 0.29, 17.42], [0.92, 4.66, 18.28], [1.82, 2.24, 19.09], [1.83, 6.6, 19.94], [0.01, 4.17, 20.81], [0.91, 1.76, 21.58], [0.91, 6.1, 22.45], [1.81, 3.72, 23.42], [-0.92, 12.81, 2.03], [-0.93, 8.5, 2.88], [0.9, 10.89, 3.62], [-0.03, 13.32, 4.52], [-0.03, 8.96, 5.35], [-0.93, 11.38, 6.17], [-0.94, 7.02, 7.02], [0.89, 9.44, 7.88], [-0.01, 11.86, 8.67], [-0.01, 7.51, 9.54], [-0.87, 9.9, 10.41], [0.86, 12.31, 11.07], [0.94, 7.93, 12.13], [-0.93, 12.43, 13.39], [0.09, 9.96, 13.91], [0.92, 7.61, 14.94], [0.92, 11.92, 15.78], [-0.87, 9.52, 16.6], [0.02, 7.1, 17.45], [0.02, 11.46, 18.27], [0.93, 9.04, 19.1], [0.92, 13.4, 19.94], [-0.9, 10.98, 20.81], [0.01, 8.57, 21.59], [0.0, 12.91, 22.45], [0.9, 10.53, 23.42], [1.8, 12.81, 2.04], [1.8, 8.5, 2.89], [3.63, 10.89, 3.62], [2.7, 13.32, 4.52], [2.7, 8.96, 5.36], [1.8, 11.38, 6.17], [1.79, 7.02, 7.02], [3.61, 9.45, 7.9], [2.71, 11.86, 8.68], [2.71, 7.53, 9.54], [1.81, 9.9, 10.51], [3.6, 12.32, 11.08], [3.67, 7.93, 12.12], [1.8, 12.47, 13.4], [2.76, 9.94, 13.83], [3.65, 7.61, 14.93], [3.64, 11.92, 15.78], [1.83, 9.53, 16.54], [2.75, 7.1, 17.43], [2.75, 11.46, 18.26], [3.65, 9.04, 19.08], [3.65, 13.4, 19.94], [1.83, 10.98, 20.81], [2.74, 8.57, 21.59], [2.73, 12.91, 22.45], [3.63, 10.53, 23.42], [4.53, 12.81, 2.03], [4.53, 8.5, 2.89], [6.35, 10.89, 3.62], [5.42, 13.32, 4.52], [5.42, 8.96, 5.36], [4.53, 11.38, 6.17], [4.53, 7.02, 7.03], [6.34, 9.45, 7.9], [5.44, 11.86, 8.68], [5.44, 7.52, 9.55], [4.54, 9.9, 10.52], [6.33, 12.3, 11.08], [6.42, 7.93, 12.13], [4.53, 12.45, 13.4], [5.49, 9.94, 13.84], [6.36, 7.59, 14.93], [6.37, 11.93, 15.79], [4.55, 9.54, 16.52], [5.48, 7.1, 17.43], [5.47, 11.46, 18.26], [6.37, 9.04, 19.08], [6.38, 13.4, 19.94], [4.56, 10.98, 20.8], [5.46, 8.57, 21.58], [5.46, 12.9, 22.45], [6.36, 10.53, 23.42], [3.67, 2.85, 12.1]]}, "run_times": ["search for forms and paths on the learned potential PET-MAD, 23 runs (127 to 151 atoms): 1 to 1,832 s each on 8 vCPUs (AMD EPYC, AMD EPYC 9755, Intel Xeon).", "search for forms and paths on the learned potential PET-MAD, 3 runs (149 to 151 atoms): 16 to 4,560 s each on 16 vCPUs (AMD EPYC, AMD EPYC 9755, Intel Xeon).", "force constants on the learned potential PET-MAD, from which DFT's optimiser starts, 10 runs (150 to 151 atoms): 36 to 179 s each on 8 vCPUs (AMD EPYC, AMD EPYC 9755, Intel Xeon).", "r²SCAN relaxations of forms, paths and saddles in the DFT code, 17 runs (150 to 151 atoms): 17 to 285 s each on one H100.", "r²SCAN single point, with a search for lower electronic states, in the DFT code, 9 runs (150 to 151 atoms): 49 to 62 s each on one H100.", "PBEsol stresses of the perfect crystal, for its lattice, in the DFT code (1 atoms): 5 s on 16 vCPUs (AMD EPYC).", "PBEsol single point, with a search for lower electronic states, in the DFT code, 5 runs (150 to 151 atoms): 28 to 37 s each on one H100.", "RPBE stresses of the perfect crystal, for its lattice, in the DFT code (1 atoms): 4 s on 16 vCPUs (AMD EPYC).", "RPBE single point, with a search for lower electronic states, in the DFT code, 5 runs (150 to 151 atoms): 28 to 41 s each on one H100.", "r²SCAN single point, with a search for lower electronic states, in the DFT code, 2 runs (128 to 150 atoms): 310 to 1,648 s each on 16 vCPUs (AMD EPYC).", "PBEsol single point, with a search for lower electronic states, in the DFT code, 2 runs (128 to 150 atoms): 219 to 945 s each on 16 vCPUs (AMD EPYC, Intel Xeon 6975P-C).", "RPBE single point, with a search for lower electronic states, in the DFT code, 2 runs (128 to 150 atoms): 174 to 1,164 s each on 16 vCPUs (AMD EPYC, AMD EPYC 9755).", "r²SCAN relaxations of forms, paths and saddles in the DFT code, 5 runs (128 to 129 atoms): 167 to 775 s each on 16 vCPUs (AMD EPYC).", "r²SCAN single point, with a search for lower electronic states, in the DFT code, 3 runs (128 to 129 atoms): 37 to 40 s each on one H200.", "PBEsol single point, with a search for lower electronic states, in the DFT code, 3 runs (128 to 129 atoms): 29 to 32 s each on one H200.", "RPBE single point, with a search for lower electronic states, in the DFT code, 3 runs (128 to 129 atoms): 16 to 25 s each on one H200.", "r²SCAN relaxations of forms, paths and saddles in the DFT code, in which at least one calculation stopped for want of memory, 5 runs: 123 to 433 s each on 8 vCPUs (AMD EPYC).", "r²SCAN relaxations of forms, paths and saddles in the DFT code (129 atoms): 398 s on 32 vCPUs (AMD EPYC)."]}